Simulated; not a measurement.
{"material": "I4₁/amd ScPO₄(110) on P-1 CaGe₂O₅(10-1)", "family": "junctions of semiconductors and insulators", "design": {"substrate": "CaGe2O5", "film": "ScPO4", "fit": 1}, "method": "One abrupt interface between two stoichiometric slabs in vacuum, at 0 K, with the film strained to the substrate. Indices are on the axes of each space group's standard setting. Each crystal was relaxed beforehand in r²SCAN+rVV10 in VASP. The learned potential PET-MAD ranked its faces and endings, and with D3 chose the arrangement, and but for magnetic metals and some other magnets set the film's thinning and inner displacements and each slab's far face, which DFT holds as they are. r²SCAN+rVV10 in our DFT code (PAW, 480 eV, dipole correction) relaxed up to 6 Å on each side of the interface, and the same atoms of each slab alone, for up to three pairs of endings. The values are those of the pair with the highest work of separation less the cost of its two cuts, which is the potential's less what the bare slabs gain in DFT. Band edges are those of the unstrained bulk crystals in HSE06, plus any spin–orbit shift from r²SCAN in VASP, lined up by the atoms' potentials in each slab's middle, and followed to the interface along any field there.", "check_against_measurements": {"summary": "The valence offsets were compared with published measurements on 103 pairs, whatever face was measured, and the conduction offsets on 40, many of them derived from measured gaps. They were 0.91 and 0.93 eV off (root mean square). Half of the valence offsets were within 0.38 eV, but 19 missed by over 1 eV, and the worst by 3.9 eV. Sorted afterwards, those with a face that is said to be made neutral by a partly filled plane, or with a warning of a field, did no better than predicting no change, and those with a gap of over 6 eV were about 1.2 eV off. The work and the dipole are unchecked. About a fifth of the library was added after this comparison: most of its magnets, ordered alloys and semimetals, every crystal of over 24 atoms, and those with Pr, Nd or a noble gas.", "properties": {"valence offset": {"bar": "missed, with a mean error in a change of 0.92 eV, against a bar of 0.35 and 1.76 for predicting no change", "least_change_taken_as_resolved": "0.95 eV"}, "conduction offset": {"bar": "missed, with a mean error in a change of 0.70 eV, against a bar of 0.35 and 1.42 for predicting no change", "least_change_taken_as_resolved": "0.95 eV"}}}, "warnings": ["Nothing tests how far the two crystals would react in time, or whether this interface could be grown. Other faces, endings or oxygen contents can give very different values."], "caution": "Some of these results are doubtful; see the notes after them.", "substrate": {"formula": "CaGe2O5", "space_group": "P-1", "lattice_lengths_A": [5.413, 5.526, 6.858], "face": "(10-1)", "cells_in_the_ending": 1, "outer_planes_before_relaxing": "O₂, Ca at 0.4 Å, Ge at 0.9 Å, Ca at 1.4 Å", "on_the_relaxed_bare_face": "each element's outermost atom lies at a depth of 0.0 Å for O, 0.5 Å for Ca and 1.0 Å for Ge", "hse06_gap_eV": 4.67, "r2scan_rvv10_gap_without_spin_orbit_coupling_eV": 3.48, "spin_orbit_coupling_included": true, "bare_ionisation_energy_eV": 7.13, "bare_electron_affinity_eV": 2.46}, "film": {"formula": "ScPO4", "space_group": "I4_1/amd", "lattice_lengths_A": [6.562, 6.562, 5.797], "face": "(110)", "cells_in_the_ending": 1, "outer_planes_before_relaxing": "O₂, ScP at 0.8 Å, O₂ at 1.7 Å, O₂ at 2.3 Å", "on_the_relaxed_bare_face": "each element's outermost atom lies at a depth of 0.0 Å for O, 0.8 Å for P and 1.0 Å for Sc", "note": "The lattice lengths are the unstrained crystal's, and the bare levels the strained film's.", "hse06_gap_eV": 6.71, "r2scan_rvv10_gap_without_spin_orbit_coupling_eV": 5.22, "spin_orbit_coupling_included": false, "bare_ionisation_energy_eV": 9.27, "bare_electron_affinity_eV": 2.56}, "fit": "3 cells of ScPO₄(110) on 2 of CaGe₂O₅(10-1), with [1-11] along [010], in 78.1 Å² and 272 atoms; the film is strained by +1.7% and −4.8% in the plane and +2.3% along its normal", "values": {"valence_offset_eV": -0.13, "conduction_offset_eV": 1.91, "work_of_separation_J_per_m2": 1.48, "shortest_distance_across_A": 2.05, "interface_dipole_eV": 2.0, "alignment": "between types I and II, as the two valence edges are nearly level"}, "standard_errors": {}, "definitions": {"valence_offset_eV": "The film's valence edge less the substrate's.", "conduction_offset_eV": "The film's conduction edge less the substrate's.", "work_of_separation_J_per_m2": "The energy to part the interface into two relaxed slabs, with the film still strained.", "shortest_distance_across_A": "The shortest distance between an atom of the substrate and one of the film.", "interface_dipole_eV": "How far joining raises the film's levels against the substrate's, from where a common vacuum level puts them."}, "search": ["the learned potential PET-MAD, with D3's dispersion, relaxed 32 placings of 2 pairs of endings, and has a work of separation of 1.53 J/m² for this one", "CaGe₂O₅ ends, before relaxing and in one cell of its face, in O₂, Ca at 0.4 Å, Ge at 0.9 Å, Ca at 1.4 Å", "ScPO₄ ends, before relaxing and in one cell of its face, in O₂, ScP at 0.8 Å, O₂ at 1.7 Å, O₂ at 2.3 Å"], "other_endings": ["in the same DFT with CaGe₂O₅ ending in O₃, Ge at 0.7 Å, Ge at 1.0 Å, Ge at 1.3 Å, which ranks 1.00 J/m² behind: valence offset −0.61 eV, conduction offset +1.43 eV, dipole −0.41 eV and work of separation 0.48 J/m², with a bare ionisation energy of 9.07 eV for CaGe₂O₅ and O–Ge nearest across (its joined cell's furthest atom, of O, moved 1.34 Å; less sure, for a rearranged joined cell)"], "bonding": "shortest distance across 2.05 Å (Sc–O, the film's atom first); contacts within 1.17 times their covalent radii and 0.7 Å of both atoms' shortest: Sc–O 5.1 per nm² at 2.05–2.15 Å, O–Ge 1.3 per nm² at 2.11 Å, O–Ca 6.4 per nm² at 2.16–2.56 Å, P–Ca 1.3 per nm² at 3.29 Å", "structure": {"cell_A": [[5.526, 0.0, 0.0], [-1.175, 14.136, 0.0], [0.0, 0.0, 51.2]], "symbols": "O O O Ge Ge Ge O O O O O Ca Ge Ca O O O O O Ge Ge Ge O O O O O Ca Ge Ca O O O O O Ge Ge Ge O O O O O Ca Ge Ca O O O O O Ge Ge Ge O O O O O Ca Ge Ca O O O O O Ge Ge Ge O O O O O Ca Ge Ca O O O O O Ge Ge Ge O O O O O Ca Ge Ca O O O O O Ge Ge Ge O O O O O Ca Ge Ca O O O O O Ge Ge Ge O O O O O Ca Ge Ca O O O O Sc P O O O O Sc P O O O O Sc P O O O O Sc P O O O O Sc P O O O O Sc P O O O O Sc P O O O O Sc P O O O O Sc P O O O O Sc P O O O O Sc P O O O O Sc P O O O O Sc P O O O O Sc P O O O O Sc P O O O O Sc P O O O O Sc P O O O O Sc P O O O O Sc P O O O O Sc P O O O O Sc P O O O O Sc P O O O O Sc P O O O O Sc P O O", "substrate_atoms": 128, "positions_from_the_learned_potential_A": [[0.77, 5.58, 6.75], [2.91, 1.13, 6.91], [3.41, 5.85, 6.86], [4.95, 6.49, 7.39], [2.11, 5.04, 7.74], [4.09, 2.23, 7.72], [0.04, 3.05, 7.6], [4.72, 1.01, 8.87], [2.8, 3.45, 8.27], [4.73, 6.5, 9.16], [1.68, 5.49, 9.39], [1.25, 1.93, 9.41], [0.74, 6.97, 10.17], [3.51, 5.14, 10.68], [3.09, 1.23, 10.94], [0.26, 0.24, 11.0], [2.0, 3.44, 11.41], [0.16, 5.8, 11.61], [4.68, 3.25, 11.54], [0.55, 4.15, 12.09], [3.24, 2.27, 12.41], [0.39, 0.4, 12.73], [1.8, 1.3, 13.25], [2.94, 5.82, 13.26], [4.48, 1.14, 13.39], [0.69, 4.28, 13.83], [3.29, 3.32, 13.9], [-0.37, 6.53, 14.22], [2.35, 4.64, 14.72], [5.07, 2.76, 15.23], [1.42, 5.97, 15.54], [4.02, 5.01, 15.61], [3.58, 1.08, 16.06], [1.77, 3.47, 16.18], [0.73, 0.92, 16.2], [2.14, 1.82, 16.71], [1.47, 7.02, 17.03], [4.15, 5.14, 17.36], [0.04, 6.05, 17.87], [4.53, 3.5, 17.89], [2.72, 5.89, 18.01], [2.28, 1.96, 18.46], [4.87, 0.99, 18.53], [1.22, 4.21, 18.84], [3.92, 2.31, 19.38], [1.17, 0.37, 19.78], [3.0, 3.66, 20.22], [0.06, 2.63, 20.32], [1.77, 5.84, 20.71], [3.3, 1.11, 20.76], [4.49, 5.67, 20.98], [0.36, 6.66, 21.37], [2.97, 4.72, 21.73], [0.14, 2.86, 22.05], [1.54, 3.76, 22.57], [0.53, 1.34, 22.86], [4.21, 3.55, 22.76], [0.52, 7.0, 23.08], [2.97, 5.8, 23.2], [2.75, 1.77, 23.67], [-0.97, 13.98, 23.91], [4.89, 5.44, 24.17], [3.67, 13.58, 25.37], [1.74, 0.05, 24.89], [2.95, 12.65, 6.75], [-0.44, 8.2, 6.91], [0.06, 12.92, 6.86], [1.6, 13.56, 7.39], [4.28, 12.1, 7.74], [0.74, 9.3, 7.72], [2.22, 10.12, 7.6], [1.37, 8.08, 8.87], [-0.55, 10.51, 8.27], [1.38, 13.57, 9.16], [3.86, 12.56, 9.39], [3.43, 8.99, 9.41], [2.91, 14.04, 10.17], [0.16, 12.21, 10.68], [-0.26, 8.3, 10.94], [2.43, 7.31, 11.0], [4.17, 10.51, 11.41], [2.34, 12.87, 11.61], [1.33, 10.32, 11.54], [2.73, 11.21, 12.09], [-0.11, 9.34, 12.41], [2.57, 7.47, 12.73], [3.98, 8.37, 13.25], [-0.41, 12.89, 13.26], [1.13, 8.21, 13.39], [2.87, 11.35, 13.83], [-0.06, 10.38, 13.9], [1.81, 13.6, 14.22], [4.53, 11.71, 14.72], [1.72, 9.83, 15.23], [3.6, 13.04, 15.54], [0.67, 12.07, 15.61], [0.23, 8.14, 16.06], [3.94, 10.54, 16.18], [2.91, 7.99, 16.2], [4.32, 8.89, 16.71], [3.65, 14.09, 17.03], [0.8, 12.21, 17.36], [2.21, 13.12, 17.87], [1.18, 10.57, 17.89], [-0.63, 12.96, 18.01], [4.45, 9.03, 18.46], [1.52, 8.06, 18.53], [3.4, 11.28, 18.84], [0.59, 9.38, 19.33], [3.31, 7.51, 19.86], [-0.36, 10.7, 20.14], [2.25, 9.75, 20.23], [4.05, 12.92, 20.67], [-0.04, 8.2, 20.68], [1.23, 12.65, 20.75], [2.58, 13.62, 21.31], [-0.25, 11.69, 21.62], [2.41, 9.9, 21.97], [3.76, 10.88, 22.53], [2.88, 8.29, 22.5], [0.93, 10.54, 22.65], [2.78, 13.86, 23.04], [-0.07, 12.75, 23.03], [-0.58, 9.17, 23.97], [2.22, 7.29, 24.0], [1.84, 12.21, 24.5], [1.35, 8.59, 24.94], [3.68, 7.61, 25.06], [1.8, 12.7, 44.45], [0.91, 9.07, 44.45], [1.35, 10.88, 43.43], [-0.29, 8.53, 43.67], [3.26, 11.99, 42.76], [-0.55, 9.78, 42.76], [2.29, 9.78, 41.98], [0.42, 11.99, 41.98], [4.12, 10.88, 41.2], [2.47, 8.53, 41.12], [3.72, 8.89, 40.31], [-1.01, 12.88, 40.31], [0.11, 10.53, 39.63], [2.6, 11.24, 39.64], [-0.29, 8.53, 38.78], [1.35, 10.88, 38.8], [1.53, 9.63, 37.95], [1.18, 12.14, 37.95], [3.94, 12.14, 37.25], [4.29, 9.63, 37.25], [2.47, 8.53, 36.42], [4.12, 10.88, 36.4], [-0.16, 11.23, 35.58], [2.86, 10.54, 35.58], [1.74, 12.9, 34.88], [0.96, 8.87, 34.88], [1.35, 10.89, 34.04], [-0.29, 8.53, 34.06], [3.17, 11.99, 33.21], [-0.46, 9.78, 33.2], [2.3, 9.78, 32.5], [0.41, 11.99, 32.5], [4.11, 10.88, 31.67], [2.47, 8.53, 31.65], [3.72, 8.89, 30.81], [-1.0, 12.87, 30.8], [0.09, 10.51, 29.96], [2.59, 11.23, 30.04], [-0.22, 8.52, 29.12], [1.35, 10.91, 29.15], [1.56, 9.68, 28.26], [1.19, 12.23, 28.37], [3.9, 12.08, 27.65], [4.43, 9.59, 27.46], [2.56, 8.56, 26.6], [4.26, 10.92, 26.7], [-0.02, 11.4, 25.93], [3.13, 10.56, 25.7], [0.74, 3.28, 44.45], [4.2, 13.78, 44.45], [0.3, 1.46, 43.43], [3.0, 13.24, 43.67], [2.2, 2.56, 42.76], [3.91, 0.35, 42.76], [1.23, 0.36, 41.98], [4.89, 2.56, 41.98], [3.06, 1.46, 41.2], [0.24, 13.24, 41.12], [1.48, 13.6, 40.31], [3.45, 3.46, 40.31], [4.57, 1.1, 39.63], [1.54, 1.82, 39.64], [3.0, 13.24, 38.78], [0.29, 1.46, 38.8], [0.47, 0.21, 37.95], [0.13, 2.71, 37.95], [2.89, 2.71, 37.25], [3.23, 0.21, 37.25], [0.24, 13.24, 36.42], [3.06, 1.46, 36.4], [4.31, 1.81, 35.58], [1.8, 1.12, 35.58], [0.68, 3.47, 34.88], [4.25, 13.59, 34.88], [0.3, 1.46, 34.04], [3.0, 13.24, 34.06], [2.11, 2.56, 33.21], [4.01, 0.36, 33.2], [1.24, 0.36, 32.5], [4.88, 2.56, 32.5], [3.06, 1.46, 31.67], [0.24, 13.24, 31.65], [1.5, 13.55, 30.84], [3.45, 3.46, 30.85], [4.52, 1.03, 30.25], [1.54, 1.66, 30.21], [2.92, 13.18, 29.26], [0.24, 1.42, 29.45], [0.2, 0.28, 28.42], [0.1, 2.77, 28.79], [2.98, 2.73, 28.03], [2.66, 0.48, 27.23], [-0.21, 13.49, 26.71], [2.48, 1.94, 26.79], [3.55, 2.43, 25.75], [1.07, 2.31, 26.34], [4.03, 7.99, 44.45], [3.14, 4.36, 44.45], [3.59, 6.17, 43.43], [1.94, 3.82, 43.67], [-0.03, 7.28, 42.76], [1.68, 5.07, 42.76], [4.52, 5.07, 41.98], [2.66, 7.28, 41.98], [0.82, 6.17, 41.2], [4.7, 3.82, 41.12], [0.42, 4.18, 40.31], [1.22, 8.17, 40.31], [2.34, 5.82, 39.63], [4.83, 6.53, 39.64], [1.94, 3.82, 38.78], [3.59, 6.17, 38.8], [3.76, 4.92, 37.95], [3.42, 7.42, 37.95], [0.65, 7.42, 37.25], [1.0, 4.92, 37.25], [4.7, 3.82, 36.42], [0.82, 6.17, 36.4], [2.08, 6.52, 35.58], [-0.43, 5.83, 35.58], [3.98, 8.19, 34.88], [3.19, 4.16, 34.88], [3.59, 6.17, 34.04], [1.94, 3.82, 34.06], [-0.12, 7.27, 33.21], [1.77, 5.07, 33.2], [4.53, 5.07, 32.5], [2.64, 7.28, 32.5], [0.82, 6.17, 31.67], [4.7, 3.82, 31.65], [0.45, 4.19, 30.87], [1.22, 8.2, 30.81], [2.37, 5.91, 30.12], [4.89, 6.6, 30.09], [1.98, 3.89, 29.38], [3.64, 6.21, 29.28], [3.85, 4.87, 28.6], [3.5, 7.4, 28.32], [0.79, 7.31, 27.43], [1.17, 4.83, 27.72], [4.8, 3.53, 27.18], [0.74, 5.94, 26.75], [1.53, 5.93, 25.43], [4.86, 5.4, 26.34]], "relaxed_positions_A": [[0.77, 5.58, 6.75], [2.91, 1.13, 6.91], [3.41, 5.85, 6.86], [4.95, 6.49, 7.39], [2.11, 5.04, 7.74], [4.09, 2.23, 7.72], [0.04, 3.05, 7.6], [4.72, 1.01, 8.87], [2.8, 3.45, 8.27], [4.73, 6.5, 9.16], [1.68, 5.49, 9.39], [1.25, 1.93, 9.41], [0.74, 6.97, 10.17], [3.51, 5.14, 10.68], [3.09, 1.23, 10.94], [0.26, 0.24, 11.0], [2.0, 3.44, 11.41], [0.16, 5.8, 11.61], [4.68, 3.25, 11.54], [0.55, 4.15, 12.09], [3.24, 2.27, 12.41], [0.39, 0.4, 12.73], [1.8, 1.3, 13.25], [2.94, 5.82, 13.26], [4.48, 1.14, 13.39], [0.69, 4.28, 13.83], [3.29, 3.32, 13.9], [-0.37, 6.53, 14.22], [2.35, 4.64, 14.72], [5.07, 2.76, 15.23], [1.42, 5.97, 15.54], [4.02, 5.01, 15.61], [3.58, 1.08, 16.06], [1.77, 3.47, 16.18], [0.73, 0.92, 16.2], [2.14, 1.82, 16.71], [1.47, 7.02, 17.03], [4.15, 5.14, 17.36], [0.04, 6.05, 17.87], [4.53, 3.5, 17.89], [2.72, 5.89, 18.01], [2.28, 1.96, 18.46], [4.87, 0.99, 18.53], [1.22, 4.21, 18.84], [3.92, 2.31, 19.38], [1.17, 0.38, 19.78], [3.0, 3.67, 20.21], [0.06, 2.63, 20.32], [1.77, 5.83, 20.71], [3.31, 1.11, 20.76], [4.49, 5.67, 20.99], [0.36, 6.66, 21.37], [2.97, 4.72, 21.72], [0.14, 2.86, 22.05], [1.55, 3.74, 22.56], [0.54, 1.33, 22.85], [4.21, 3.55, 22.76], [0.52, 7.01, 23.08], [2.95, 5.8, 23.2], [2.75, 1.77, 23.67], [-0.97, 13.98, 23.91], [4.87, 5.47, 24.18], [3.68, 13.57, 25.38], [1.74, 0.06, 24.89], [2.95, 12.65, 6.75], [-0.44, 8.2, 6.91], [0.06, 12.92, 6.86], [1.6, 13.56, 7.39], [4.28, 12.1, 7.74], [0.74, 9.3, 7.72], [2.22, 10.12, 7.6], [1.37, 8.08, 8.87], [-0.55, 10.51, 8.27], [1.38, 13.57, 9.16], [3.86, 12.56, 9.39], [3.43, 8.99, 9.41], [2.91, 14.04, 10.17], [0.16, 12.21, 10.68], [-0.26, 8.3, 10.94], [2.43, 7.31, 11.0], [4.17, 10.51, 11.41], [2.34, 12.87, 11.61], [1.33, 10.32, 11.54], [2.73, 11.21, 12.09], [-0.11, 9.34, 12.41], [2.57, 7.47, 12.73], [3.98, 8.37, 13.25], [-0.41, 12.89, 13.26], [1.13, 8.21, 13.39], [2.87, 11.35, 13.83], [-0.06, 10.38, 13.9], [1.81, 13.6, 14.22], [4.53, 11.71, 14.72], [1.72, 9.83, 15.23], [3.6, 13.04, 15.54], [0.67, 12.07, 15.61], [0.23, 8.14, 16.06], [3.94, 10.54, 16.18], [2.91, 7.99, 16.2], [4.32, 8.89, 16.71], [3.65, 14.09, 17.03], [0.8, 12.21, 17.36], [2.21, 13.12, 17.87], [1.18, 10.57, 17.89], [-0.63, 12.96, 18.01], [4.45, 9.03, 18.46], [1.52, 8.06, 18.53], [3.4, 11.28, 18.84], [0.59, 9.38, 19.33], [3.31, 7.51, 19.87], [-0.36, 10.7, 20.14], [2.25, 9.76, 20.23], [4.05, 12.92, 20.67], [-0.04, 8.2, 20.68], [1.23, 12.65, 20.76], [2.58, 13.62, 21.31], [-0.25, 11.69, 21.62], [2.41, 9.9, 21.97], [3.75, 10.89, 22.52], [2.87, 8.29, 22.5], [0.93, 10.53, 22.65], [2.78, 13.85, 23.04], [-0.07, 12.76, 23.03], [-0.58, 9.19, 23.99], [2.22, 7.3, 23.99], [1.85, 12.21, 24.5], [1.36, 8.59, 24.94], [3.68, 7.6, 25.05], [1.8, 12.7, 44.46], [0.9, 9.07, 44.46], [1.35, 10.88, 43.43], [-0.3, 8.53, 43.67], [3.26, 11.99, 42.77], [-0.55, 9.77, 42.76], [2.28, 9.78, 41.98], [0.42, 11.98, 41.98], [4.11, 10.88, 41.2], [2.47, 8.52, 41.13], [3.71, 8.89, 40.31], [-1.01, 12.88, 40.31], [0.1, 10.52, 39.64], [2.59, 11.24, 39.64], [-0.29, 8.53, 38.79], [1.35, 10.88, 38.81], [1.52, 9.63, 37.96], [1.18, 12.13, 37.95], [3.94, 12.13, 37.25], [4.29, 9.63, 37.25], [2.47, 8.52, 36.42], [4.11, 10.88, 36.4], [-0.16, 11.23, 35.58], [2.86, 10.54, 35.58], [1.74, 12.89, 34.88], [0.96, 8.87, 34.88], [1.35, 10.88, 34.04], [-0.3, 8.53, 34.06], [3.17, 11.98, 33.21], [-0.46, 9.78, 33.2], [2.3, 9.78, 32.51], [0.41, 11.98, 32.5], [4.11, 10.88, 31.67], [2.47, 8.52, 31.65], [3.72, 8.89, 30.81], [-1.01, 12.87, 30.8], [0.09, 10.51, 29.97], [2.59, 11.22, 30.04], [-0.23, 8.52, 29.14], [1.35, 10.91, 29.16], [1.55, 9.67, 28.27], [1.2, 12.23, 28.38], [3.91, 12.07, 27.65], [4.42, 9.58, 27.47], [2.55, 8.56, 26.61], [4.26, 10.91, 26.71], [-0.01, 11.39, 25.93], [3.14, 10.55, 25.7], [0.74, 3.28, 44.46], [4.2, 13.78, 44.46], [0.29, 1.46, 43.43], [3.0, 13.24, 43.67], [2.2, 2.56, 42.77], [3.91, 0.35, 42.76], [1.23, 0.35, 41.98], [4.89, 2.56, 41.98], [3.05, 1.46, 41.2], [0.23, 13.24, 41.13], [1.48, 13.6, 40.31], [3.45, 3.45, 40.31], [4.57, 1.1, 39.64], [1.53, 1.82, 39.64], [3.0, 13.24, 38.79], [0.29, 1.46, 38.81], [0.46, 0.2, 37.96], [0.12, 2.71, 37.95], [2.88, 2.71, 37.25], [3.23, 0.2, 37.25], [0.23, 13.24, 36.42], [3.06, 1.46, 36.4], [4.31, 1.8, 35.58], [1.8, 1.11, 35.58], [0.68, 3.47, 34.88], [4.25, 13.58, 34.88], [0.29, 1.46, 34.04], [3.0, 13.24, 34.06], [2.11, 2.56, 33.21], [4.0, 0.35, 33.2], [1.24, 0.35, 32.51], [4.87, 2.56, 32.5], [3.05, 1.46, 31.67], [0.23, 13.24, 31.65], [1.5, 13.55, 30.84], [3.45, 3.45, 30.85], [4.52, 1.03, 30.25], [1.53, 1.66, 30.2], [2.93, 13.18, 29.27], [0.24, 1.42, 29.45], [0.2, 0.28, 28.42], [0.09, 2.77, 28.78], [2.97, 2.72, 28.02], [2.66, 0.47, 27.23], [-0.2, 13.5, 26.71], [2.49, 1.93, 26.78], [3.56, 2.42, 25.74], [1.07, 2.3, 26.33], [4.03, 7.99, 44.46], [3.14, 4.35, 44.46], [3.59, 6.17, 43.43], [1.94, 3.81, 43.67], [-0.03, 7.27, 42.77], [1.68, 5.06, 42.76], [4.52, 5.07, 41.98], [2.65, 7.27, 41.98], [0.82, 6.17, 41.2], [4.7, 3.81, 41.13], [0.42, 4.18, 40.31], [1.22, 8.16, 40.31], [2.34, 5.81, 39.64], [4.83, 6.53, 39.64], [1.94, 3.81, 38.79], [3.58, 6.17, 38.81], [3.76, 4.92, 37.96], [3.42, 7.42, 37.95], [0.65, 7.42, 37.25], [0.99, 4.92, 37.25], [4.7, 3.81, 36.42], [0.82, 6.17, 36.4], [2.07, 6.52, 35.58], [-0.43, 5.82, 35.58], [3.97, 8.18, 34.88], [3.19, 4.16, 34.88], [3.59, 6.17, 34.04], [1.94, 3.81, 34.06], [-0.12, 7.27, 33.21], [1.77, 5.06, 33.2], [4.53, 5.06, 32.51], [2.64, 7.27, 32.5], [0.82, 6.17, 31.67], [4.7, 3.81, 31.65], [0.45, 4.19, 30.87], [1.22, 8.19, 30.81], [2.36, 5.9, 30.12], [4.88, 6.6, 30.1], [1.98, 3.88, 29.39], [3.63, 6.2, 29.28], [3.84, 4.86, 28.6], [3.49, 7.39, 28.32], [0.78, 7.31, 27.44], [1.16, 4.83, 27.72], [4.78, 3.55, 27.18], [0.74, 5.94, 26.76], [1.53, 5.94, 25.44], [4.86, 5.41, 26.34]], "largest_force_eV_per_A": 0.069}, "notes_on_the_results": {"warnings": ["The joined cell has rearranged, moving an atom of O in CaGe₂O₅ by 2.0 Å and an atom of O in ScPO₄ by 1.4 Å, and another search could end elsewhere."]}, "run_times": ["structure search with the learned potential PET-MAD and D3 (272 atoms): 1,338 s on 16 vCPUs (AMD EPYC).", "r²SCAN+rVV10 potentials and edges of a bulk crystal in our DFT code, 2 runs (12 to 16 atoms): 5 to 7 s each on 16 vCPUs (AMD EPYC).", "HSE06 band edges of a bulk crystal in our DFT code, 2 runs (12 to 16 atoms): 14 to 16 s each on 16 vCPUs (AMD EPYC).", "r²SCAN+rVV10 relaxation of a slab in our DFT code, 5 runs (128 to 272 atoms): 110 to 859 s each on 16 vCPUs (AMD EPYC).", "r²SCAN+rVV10 single point of a slab in our DFT code, 5 runs (128 to 272 atoms): 56 to 296 s each on 16 vCPUs (AMD EPYC)."]}